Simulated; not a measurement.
{"material": "P4₂/mnm GeO₂(110) on Pmc2₁ AlInN₂(010) [wurtzite (10-10)]", "family": "junctions of semiconductors and insulators", "design": {"substrate": "AlInN2", "film": "GeO2", "fit": 1}, "method": "One abrupt interface between two stoichiometric slabs in vacuum, at 0 K, with the film strained to the substrate. Indices are on the axes of each space group's standard setting. Each crystal was relaxed beforehand in r²SCAN+rVV10 in VASP. The learned potential PET-MAD ranked its faces and endings, and with D3 chose the arrangement, and but for magnetic metals and some other magnets set the film's thinning and inner displacements and each slab's far face, which DFT holds as they are. r²SCAN+rVV10 in our DFT code (PAW, 480 eV, dipole correction) relaxed up to 6 Å on each side of the interface, and the same atoms of each slab alone, for up to three pairs of endings. The values are those of the pair with the highest work of separation less the cost of its two cuts, which is the potential's less what the bare slabs gain in DFT. Band edges are those of the unstrained bulk crystals in HSE06, plus any spin–orbit shift from r²SCAN in VASP, lined up by the atoms' potentials in each slab's middle, and followed to the interface along any field there.", "check_against_measurements": {"summary": "The valence offsets were compared with published measurements on 103 pairs, whatever face was measured, and the conduction offsets on 40, many of them derived from measured gaps. They were 0.91 and 0.93 eV off (root mean square). Half of the valence offsets were within 0.38 eV, but 19 missed by over 1 eV, and the worst by 3.9 eV. Sorted afterwards, those with a face that is said to be made neutral by a partly filled plane, or with a warning of a field, did no better than predicting no change, and those with a gap of over 6 eV were about 1.2 eV off. The work and the dipole are unchecked. About a fifth of the library was added after this comparison: most of its magnets, ordered alloys and semimetals, every crystal of over 24 atoms, and those with Pr, Nd or a noble gas.", "properties": {"valence offset": {"bar": "missed, with a mean error in a change of 0.92 eV, against a bar of 0.35 and 1.76 for predicting no change", "least_change_taken_as_resolved": "0.95 eV"}, "conduction offset": {"bar": "missed, with a mean error in a change of 0.70 eV, against a bar of 0.35 and 1.42 for predicting no change", "least_change_taken_as_resolved": "0.95 eV"}}}, "warnings": ["Under this face, AlInN₂'s ordered cell has planes with unlike shares of In and Al, where a random alloy's are alike. So its bare levels and the values belong to this ordering and ending, and needn't be the alloy's.", "AlInN₂ is a small ordered cell, which stands for a crystal whose mixed atoms are usually disordered. Its gap and band edges may differ from a random one's by a few tenths of an eV.", "Nothing tests how far the two crystals would react in time, or whether this interface could be grown. Other faces, endings or oxygen contents can give very different values."], "caution": "Some of these results are doubtful; see the notes after them.", "substrate": {"formula": "AlInN2", "space_group": "Pmc2_1", "lattice_lengths_A": [3.288, 5.762, 5.368], "face": "(010)", "cells_in_the_ending": 1, "outer_planes_before_relaxing": "InN, AlN at 1.0 Å, AlN at 2.7 Å", "on_the_relaxed_bare_face": "each element's outermost atom lies at a depth of 0.0 Å for N, 0.1 Å for In and 0.8 Å for Al", "hse06_gap_eV": 2.51, "r2scan_rvv10_gap_without_spin_orbit_coupling_eV": 1.75, "spin_orbit_coupling_included": true, "bare_ionisation_energy_eV": 6.04, "bare_electron_affinity_eV": 3.53}, "film": {"formula": "GeO2", "space_group": "P4_2/mnm", "lattice_lengths_A": [4.4, 4.4, 2.875], "face": "(110)", "cells_in_the_ending": 1, "outer_planes_before_relaxing": "O, Ge₂O₂ at 1.2 Å, O at 2.4 Å", "on_the_relaxed_bare_face": "each element's outermost atom lies at a depth of 0.0 Å for O and 1.1 Å for Ge", "note": "The lattice lengths are the unstrained crystal's, and the bare levels the strained film's.", "hse06_gap_eV": 3.75, "r2scan_rvv10_gap_without_spin_orbit_coupling_eV": 2.51, "spin_orbit_coupling_included": true, "bare_ionisation_energy_eV": 9.45, "bare_electron_affinity_eV": 5.7}, "fit": "4 cells of GeO₂(110) on 4 of AlInN₂(010), with [1-10] along [10-1], in 70.6 Å² and 272 atoms; the film is strained by +2.5% and −3.7% in the plane and +1.1% along its normal", "values": {"valence_offset_eV": -3.1, "conduction_offset_eV": -1.87, "work_of_separation_J_per_m2": 0.68, "shortest_distance_across_A": 2.2, "interface_dipole_eV": 0.3, "alignment": "staggered (type II), with the lower conduction edge in GeO₂ and the higher valence edge in AlInN₂"}, "standard_errors": {"valence_offset_eV": 0.2, "conduction_offset_eV": 0.2, "interface_dipole_eV": 0.2}, "definitions": {"valence_offset_eV": "The film's valence edge less the substrate's.", "conduction_offset_eV": "The film's conduction edge less the substrate's.", "work_of_separation_J_per_m2": "The energy to part the interface into two relaxed slabs, with the film still strained.", "shortest_distance_across_A": "The shortest distance between an atom of the substrate and one of the film.", "interface_dipole_eV": "How far joining raises the film's levels against the substrate's, from where a common vacuum level puts them.", "standard_errors": "Rough allowances for tied endings, a field in a slab, charge in r²SCAN's bands or a semimetal's gap on the k-mesh. They aren't statistical, and leave out the method's own error."}, "search": ["the learned potential PET-MAD, with D3's dispersion, relaxed 32 placings, and has a work of separation of 0.75 J/m² for this one", "AlInN₂ ends, before relaxing and in one cell of its face, in InN, AlN at 1.0 Å, AlN at 2.7 Å", "GeO₂ ends, before relaxing and in one cell of its face, in O, Ge₂O₂ at 1.2 Å, O at 2.4 Å", "AlInN₂'s indices are on its ordered cell's axes, and its (010) is the (10-10) face of its parent wurtzite"], "other_endings": [], "bonding": "shortest distance across 2.20 Å (O–In, the film's atom first); contacts within 1.17 times their covalent radii and 0.7 Å of both atoms' shortest: O–In 2.8 per nm² at 2.20–2.31 Å", "structure": {"cell_A": [[3.288, 5.368, 0.0], [-9.864, 5.368, 0.0], [0.0, 0.0, 56.0]], "symbols": "In N Al N N Al N In In N Al N N Al N In In N Al N N Al N In In N Al N N Al N In In N Al N N Al N In In N Al N N Al N In In N Al N N Al N In In N Al N N Al N In In N Al N N Al N In In N Al N N Al N In In N Al N N Al N In In N Al N N Al N In In N Al N N Al N In In N Al N N Al N In In N Al N N Al N In In N Al N N Al N In O Ge Ge O O O O Ge Ge O O O O Ge Ge O O O O Ge Ge O O O O Ge Ge O O O O Ge Ge O O O O Ge Ge O O O O Ge Ge O O O O Ge Ge O O O O Ge Ge O O O O Ge Ge O O O O Ge Ge O O O O Ge Ge O O O O Ge Ge O O O O Ge Ge O O O O Ge Ge O O O O Ge Ge O O O O Ge Ge O O O O Ge Ge O O O O Ge Ge O O O O Ge Ge O O O O Ge Ge O O O O Ge Ge O O O O Ge Ge O O O", "substrate_atoms": 128, "positions_from_the_learned_potential_A": [[-6.58, 10.54, 7.58], [-6.58, 8.5, 7.42], [-4.93, 8.03, 8.2], [-4.93, 6.15, 8.44], [-4.93, 8.84, 9.97], [-8.22, 5.35, 10.18], [-6.58, 5.88, 11.0], [-6.58, 8.06, 11.06], [-6.58, 10.73, 13.09], [-6.58, 8.55, 13.17], [-4.93, 8.04, 14.04], [-4.93, 6.16, 14.19], [-4.93, 8.85, 15.73], [-8.22, 5.36, 15.88], [-6.58, 5.87, 16.75], [-6.58, 8.05, 16.83], [-6.58, 10.73, 18.86], [-6.58, 8.55, 18.93], [-4.93, 8.04, 19.8], [-4.93, 6.16, 19.95], [-4.93, 8.85, 21.49], [-8.22, 5.36, 21.65], [-6.58, 5.87, 22.51], [-6.58, 8.05, 22.59], [3.25, 5.37, 24.62], [-6.6, 8.56, 24.69], [-4.93, 8.03, 25.49], [-4.9, 6.17, 25.65], [-4.95, 8.83, 27.21], [-8.27, 5.34, 27.4], [-6.58, 5.86, 27.98], [-6.63, 7.9, 28.1], [-6.58, 5.17, 7.58], [-3.29, 8.5, 7.42], [-1.64, 8.03, 8.2], [-1.65, 6.15, 8.44], [-4.93, 3.48, 9.97], [-4.93, 5.35, 10.18], [-3.29, 5.88, 11.0], [-3.29, 8.06, 11.06], [-6.58, 5.36, 13.09], [-3.29, 8.55, 13.17], [-1.64, 8.04, 14.04], [-1.64, 6.16, 14.19], [-4.93, 3.48, 15.73], [-4.93, 5.36, 15.88], [-3.29, 5.87, 16.75], [-3.29, 8.05, 16.83], [-6.58, 5.36, 18.86], [-3.29, 8.55, 18.93], [-1.64, 8.04, 19.8], [-1.64, 6.16, 19.95], [-4.93, 3.48, 21.49], [-4.93, 5.36, 21.65], [-3.29, 5.87, 22.51], [-3.29, 8.05, 22.59], [-6.57, 5.38, 24.62], [-3.27, 8.57, 24.69], [-4.88, 2.69, 25.53], [-1.62, 6.18, 25.71], [-4.84, 3.52, 27.24], [-4.87, 5.4, 27.43], [-3.26, 5.96, 28.21], [-3.24, 7.99, 28.07], [-0.0, 5.17, 7.58], [-0.0, 3.13, 7.42], [-8.22, 8.03, 8.2], [-8.22, 6.15, 8.44], [1.64, 3.48, 9.97], [1.64, 5.35, 10.18], [-0.0, 0.51, 11.0], [-0.0, 2.69, 11.06], [0.0, 5.36, 13.09], [-0.0, 3.18, 13.17], [-8.22, 8.04, 14.04], [-8.22, 6.16, 14.19], [1.64, 3.48, 15.73], [1.64, 5.36, 15.88], [-0.0, 0.5, 16.75], [-0.0, 2.68, 16.83], [0.0, 5.36, 18.86], [-0.0, 3.18, 18.93], [-8.22, 8.04, 19.8], [-8.22, 6.16, 19.95], [1.64, 3.48, 21.49], [1.64, 5.36, 21.65], [-0.0, 0.5, 22.51], [-0.0, 2.68, 22.59], [-0.0, 5.37, 24.62], [-0.02, 3.2, 24.68], [1.61, 2.66, 25.52], [-8.25, 6.16, 25.65], [1.56, 3.45, 27.26], [1.59, 5.35, 27.48], [-0.03, 0.38, 28.19], [-0.04, 2.47, 28.24], [-3.29, 5.17, 7.58], [-3.29, 3.13, 7.42], [-1.64, 2.66, 8.2], [1.64, 6.15, 8.44], [-1.65, 3.48, 9.97], [-1.64, 5.35, 10.18], [-0.0, 5.88, 11.0], [-3.29, 2.69, 11.06], [-3.29, 5.36, 13.09], [-3.29, 3.18, 13.17], [-1.64, 2.67, 14.04], [1.64, 6.16, 14.19], [-1.64, 3.48, 15.73], [-1.64, 5.36, 15.88], [0.0, 5.87, 16.75], [-3.29, 2.68, 16.83], [-3.29, 5.36, 18.86], [-3.29, 3.18, 18.93], [-1.64, 2.67, 19.8], [1.64, 6.16, 19.95], [-1.64, 3.48, 21.49], [-1.64, 5.36, 21.65], [0.0, 5.87, 22.51], [-3.29, 2.68, 22.59], [-3.25, 5.38, 24.62], [-3.26, 3.21, 24.67], [-1.65, 2.68, 25.56], [1.62, 6.16, 25.72], [-1.61, 3.52, 27.26], [-1.59, 5.41, 27.5], [0.01, 5.95, 28.32], [-3.23, 2.67, 28.34], [-6.13, 9.18, 48.58], [-7.77, 6.49, 47.18], [2.5, 4.48, 47.49], [0.26, 0.79, 47.47], [1.46, 2.79, 47.48], [-6.13, 9.17, 46.12], [-7.77, 6.49, 45.37], [-6.13, 9.18, 44.24], [0.86, 1.8, 44.13], [1.87, 3.42, 44.18], [-0.16, 0.17, 44.18], [-7.77, 6.49, 42.96], [-6.13, 9.18, 42.25], [-7.77, 6.49, 41.03], [2.5, 4.48, 41.03], [0.24, 0.74, 41.03], [1.48, 2.85, 41.03], [-6.13, 9.18, 39.81], [-7.77, 6.49, 39.11], [-6.13, 9.18, 37.89], [0.86, 1.8, 37.89], [1.88, 3.43, 37.89], [-0.17, 0.16, 37.89], [-7.77, 6.49, 36.67], [-6.13, 9.18, 35.97], [-7.77, 6.49, 34.74], [2.5, 4.48, 34.81], [0.23, 0.73, 34.73], [1.49, 2.86, 34.73], [-6.13, 9.17, 33.54], [-7.75, 6.49, 32.82], [-6.11, 9.21, 31.75], [0.88, 1.79, 31.55], [1.92, 3.51, 31.4], [-0.17, 0.15, 31.52], [-7.76, 6.57, 30.38], [1.27, 5.15, 48.58], [-0.38, 2.46, 47.18], [0.03, 5.82, 47.49], [-2.21, 2.14, 47.47], [-1.01, 4.13, 47.48], [1.27, 5.15, 46.12], [-0.37, 2.47, 45.37], [1.27, 5.15, 44.24], [-1.61, 3.14, 44.13], [-0.6, 4.76, 44.18], [-2.62, 1.52, 44.18], [-0.38, 2.47, 42.96], [1.27, 5.15, 42.25], [-0.38, 2.47, 41.03], [0.04, 5.82, 41.03], [-2.23, 2.09, 41.03], [-0.99, 4.19, 41.03], [1.27, 5.15, 39.81], [-0.38, 2.47, 39.11], [1.27, 5.15, 37.89], [-1.61, 3.14, 37.89], [-0.59, 4.77, 37.89], [-2.63, 1.51, 37.89], [-0.38, 2.47, 36.67], [1.27, 5.15, 35.97], [-0.37, 2.47, 34.76], [0.04, 5.82, 34.8], [-2.24, 2.08, 34.72], [-0.98, 4.2, 34.72], [1.27, 5.14, 33.55], [-0.36, 2.48, 32.8], [1.28, 5.16, 31.74], [-1.61, 3.14, 31.54], [-0.58, 4.8, 31.49], [-2.64, 1.45, 31.48], [-0.35, 2.52, 30.39], [-1.2, 6.49, 48.58], [-2.84, 3.8, 47.18], [-2.43, 7.16, 47.49], [-4.68, 3.48, 47.47], [-3.48, 5.47, 47.48], [-1.2, 6.49, 46.12], [-2.84, 3.81, 45.37], [-1.2, 6.49, 44.24], [-4.08, 4.48, 44.13], [-3.06, 6.1, 44.18], [-5.09, 2.86, 44.18], [-2.84, 3.81, 42.96], [-1.2, 6.49, 42.25], [-2.84, 3.81, 41.03], [-2.43, 7.17, 41.03], [-4.7, 3.43, 41.03], [-3.45, 5.53, 41.03], [-1.2, 6.49, 39.81], [-2.84, 3.81, 39.11], [-1.2, 6.49, 37.89], [-4.07, 4.48, 37.89], [-3.05, 6.11, 37.89], [-5.1, 2.85, 37.89], [-2.84, 3.81, 36.67], [-1.2, 6.49, 35.97], [-2.85, 3.81, 34.75], [-2.43, 7.16, 34.81], [-4.7, 3.42, 34.73], [-3.44, 5.54, 34.72], [-1.2, 6.5, 33.54], [-2.86, 3.79, 32.78], [-1.21, 6.46, 31.75], [-4.09, 4.48, 31.48], [-3.04, 6.11, 31.51], [-1.84, 8.12, 31.37], [-2.86, 3.72, 30.33], [-3.66, 7.83, 48.58], [-5.31, 5.15, 47.18], [-4.9, 8.5, 47.49], [-7.14, 4.82, 47.47], [-5.94, 6.81, 47.48], [-3.67, 7.83, 46.12], [-5.31, 5.15, 45.37], [-3.66, 7.83, 44.24], [-6.54, 5.82, 44.13], [-5.53, 7.44, 44.18], [-7.55, 4.2, 44.18], [-5.31, 5.15, 42.96], [-3.66, 7.84, 42.25], [-5.31, 5.15, 41.03], [-4.9, 8.51, 41.03], [-7.16, 4.77, 41.03], [-5.92, 6.87, 41.03], [-3.66, 7.84, 39.81], [-5.31, 5.15, 39.11], [-3.66, 7.84, 37.89], [-6.54, 5.82, 37.89], [-5.52, 7.46, 37.89], [-7.56, 4.19, 37.89], [-5.31, 5.15, 36.67], [-3.66, 7.84, 35.97], [-5.31, 5.15, 34.73], [-4.9, 8.5, 34.81], [-7.17, 4.76, 34.74], [-5.91, 6.88, 34.73], [-3.66, 7.84, 33.54], [-5.32, 5.13, 32.8], [-3.67, 7.81, 31.74], [-6.53, 5.81, 31.46], [-5.49, 7.51, 31.41], [-7.58, 4.14, 31.41], [-5.31, 5.1, 30.35]], "relaxed_positions_A": [[-6.58, 10.54, 7.58], [-6.58, 8.5, 7.42], [-4.93, 8.03, 8.2], [-4.93, 6.15, 8.44], [-4.93, 8.84, 9.97], [-8.22, 5.35, 10.18], [-6.58, 5.88, 11.0], [-6.58, 8.06, 11.06], [-6.58, 10.73, 13.09], [-6.58, 8.55, 13.17], [-4.93, 8.04, 14.04], [-4.93, 6.16, 14.19], [-4.93, 8.85, 15.73], [-8.22, 5.36, 15.88], [-6.58, 5.87, 16.75], [-6.58, 8.05, 16.83], [-6.58, 10.73, 18.86], [-6.58, 8.55, 18.93], [-4.93, 8.04, 19.8], [-4.93, 6.16, 19.95], [-4.93, 8.85, 21.49], [-8.22, 5.36, 21.65], [-6.58, 5.87, 22.51], [-6.58, 8.05, 22.59], [3.25, 5.37, 24.63], [-6.59, 8.56, 24.7], [-4.93, 8.03, 25.5], [-4.9, 6.16, 25.67], [-4.94, 8.83, 27.23], [-8.26, 5.34, 27.41], [-6.58, 5.87, 28.01], [-6.61, 7.92, 28.14], [-6.58, 5.17, 7.58], [-3.29, 8.5, 7.42], [-1.64, 8.03, 8.2], [-1.65, 6.15, 8.44], [-4.93, 3.48, 9.97], [-4.93, 5.35, 10.18], [-3.29, 5.88, 11.0], [-3.29, 8.06, 11.06], [-6.58, 5.36, 13.09], [-3.29, 8.55, 13.17], [-1.64, 8.04, 14.04], [-1.64, 6.16, 14.19], [-4.93, 3.48, 15.73], [-4.93, 5.36, 15.88], [-3.29, 5.87, 16.75], [-3.29, 8.05, 16.83], [-6.58, 5.36, 18.86], [-3.29, 8.55, 18.93], [-1.64, 8.04, 19.8], [-1.64, 6.16, 19.95], [-4.93, 3.48, 21.49], [-4.93, 5.36, 21.65], [-3.29, 5.87, 22.51], [-3.29, 8.05, 22.59], [-6.57, 5.38, 24.63], [-3.27, 8.56, 24.7], [-4.89, 2.68, 25.54], [-1.61, 6.18, 25.74], [-4.85, 3.52, 27.26], [-4.88, 5.39, 27.44], [-3.26, 5.95, 28.23], [-3.25, 7.99, 28.11], [-0.0, 5.17, 7.58], [-0.0, 3.13, 7.42], [-8.22, 8.03, 8.2], [-8.22, 6.15, 8.44], [1.64, 3.48, 9.97], [1.64, 5.35, 10.18], [-0.0, 0.51, 11.0], [-0.0, 2.69, 11.06], [0.0, 5.36, 13.09], [0.0, 3.18, 13.17], [-8.22, 8.04, 14.04], [-8.22, 6.16, 14.19], [1.64, 3.48, 15.73], [1.64, 5.36, 15.88], [0.0, 0.5, 16.75], [0.0, 2.68, 16.83], [0.0, 5.36, 18.86], [0.0, 3.18, 18.93], [-8.22, 8.04, 19.8], [-8.22, 6.16, 19.95], [1.64, 3.48, 21.49], [1.64, 5.36, 21.65], [0.0, 0.5, 22.51], [0.0, 2.68, 22.59], [0.0, 5.37, 24.63], [-0.01, 3.19, 24.69], [1.62, 2.66, 25.53], [-8.24, 6.16, 25.67], [1.57, 3.45, 27.27], [1.6, 5.34, 27.5], [-0.02, 0.36, 28.21], [-0.04, 2.45, 28.21], [-3.29, 5.17, 7.58], [-3.29, 3.13, 7.42], [-1.64, 2.66, 8.2], [1.64, 6.15, 8.44], [-1.65, 3.48, 9.97], [-1.64, 5.35, 10.18], [-0.0, 5.88, 11.0], [-3.29, 2.69, 11.06], [-3.29, 5.36, 13.09], [-3.29, 3.18, 13.17], [-1.64, 2.67, 14.04], [1.64, 6.16, 14.19], [-1.64, 3.48, 15.73], [-1.64, 5.36, 15.88], [0.0, 5.87, 16.75], [-3.29, 2.68, 16.83], [-3.29, 5.36, 18.86], [-3.29, 3.18, 18.93], [-1.64, 2.67, 19.8], [1.64, 6.16, 19.95], [-1.64, 3.48, 21.49], [-1.64, 5.36, 21.65], [0.0, 5.87, 22.51], [-3.29, 2.68, 22.59], [-3.24, 5.38, 24.63], [-3.27, 3.2, 24.68], [-1.65, 2.68, 25.56], [1.62, 6.17, 25.75], [-1.62, 3.51, 27.27], [-1.59, 5.4, 27.52], [0.01, 5.91, 28.4], [-3.24, 2.65, 28.32], [-6.13, 9.17, 48.57], [-7.78, 6.48, 47.17], [2.5, 4.47, 47.48], [0.25, 0.79, 47.46], [1.45, 2.78, 47.47], [-6.13, 9.17, 46.12], [-7.78, 6.49, 45.37], [-6.13, 9.17, 44.23], [0.85, 1.79, 44.12], [1.87, 3.41, 44.17], [-0.16, 0.17, 44.18], [-7.78, 6.49, 42.95], [-6.13, 9.17, 42.25], [-7.78, 6.49, 41.03], [2.5, 4.48, 41.03], [0.23, 0.74, 41.03], [1.48, 2.84, 41.03], [-6.13, 9.17, 39.81], [-7.78, 6.49, 39.1], [-6.13, 9.17, 37.88], [0.86, 1.79, 37.88], [1.88, 3.42, 37.88], [-0.17, 0.16, 37.88], [-7.78, 6.49, 36.66], [-6.13, 9.17, 35.96], [-7.77, 6.49, 34.7], [2.5, 4.48, 34.78], [0.22, 0.73, 34.73], [1.48, 2.85, 34.74], [-6.13, 9.16, 33.53], [-7.76, 6.49, 32.82], [-6.12, 9.2, 31.71], [0.86, 1.78, 31.53], [1.9, 3.5, 31.44], [-0.18, 0.15, 31.54], [-7.78, 6.56, 30.37], [1.27, 5.14, 48.57], [-0.38, 2.46, 47.17], [0.03, 5.81, 47.48], [-2.21, 2.13, 47.46], [-1.01, 4.13, 47.47], [1.26, 5.14, 46.12], [-0.38, 2.46, 45.37], [1.27, 5.14, 44.23], [-1.61, 3.13, 44.12], [-0.6, 4.75, 44.17], [-2.62, 1.51, 44.18], [-0.38, 2.46, 42.95], [1.27, 5.15, 42.25], [-0.38, 2.46, 41.03], [0.03, 5.82, 41.03], [-2.23, 2.08, 41.03], [-0.99, 4.19, 41.03], [1.27, 5.15, 39.81], [-0.38, 2.46, 39.1], [1.27, 5.15, 37.88], [-1.61, 3.13, 37.88], [-0.59, 4.77, 37.88], [-2.63, 1.5, 37.88], [-0.38, 2.46, 36.66], [1.27, 5.15, 35.96], [-0.38, 2.46, 34.71], [0.03, 5.82, 34.77], [-2.24, 2.08, 34.74], [-0.99, 4.19, 34.73], [1.26, 5.14, 33.53], [-0.37, 2.48, 32.81], [1.27, 5.16, 31.7], [-1.62, 3.14, 31.53], [-0.58, 4.79, 31.51], [-2.64, 1.47, 31.52], [-0.36, 2.52, 30.39], [-1.2, 6.49, 48.57], [-2.84, 3.8, 47.17], [-2.43, 7.16, 47.48], [-4.68, 3.47, 47.46], [-3.48, 5.47, 47.47], [-1.2, 6.48, 46.12], [-2.84, 3.81, 45.37], [-1.2, 6.49, 44.23], [-4.08, 4.47, 44.12], [-3.06, 6.1, 44.17], [-5.09, 2.85, 44.18], [-2.84, 3.81, 42.95], [-1.2, 6.49, 42.25], [-2.84, 3.8, 41.03], [-2.43, 7.16, 41.03], [-4.7, 3.42, 41.03], [-3.46, 5.53, 41.03], [-1.2, 6.49, 39.81], [-2.84, 3.81, 39.1], [-1.2, 6.49, 37.88], [-4.08, 4.48, 37.88], [-3.05, 6.11, 37.88], [-5.1, 2.84, 37.88], [-2.84, 3.81, 36.66], [-1.2, 6.49, 35.96], [-2.85, 3.81, 34.7], [-2.43, 7.16, 34.78], [-4.71, 3.42, 34.74], [-3.45, 5.54, 34.73], [-1.2, 6.5, 33.53], [-2.86, 3.8, 32.79], [-1.2, 6.47, 31.7], [-4.08, 4.48, 31.45], [-3.04, 6.11, 31.52], [-1.84, 8.14, 31.41], [-2.86, 3.72, 30.33], [-3.67, 7.83, 48.57], [-5.31, 5.14, 47.17], [-4.9, 8.5, 47.48], [-7.14, 4.82, 47.46], [-5.94, 6.81, 47.47], [-3.67, 7.82, 46.12], [-5.31, 5.15, 45.37], [-3.67, 7.83, 44.23], [-6.54, 5.82, 44.12], [-5.53, 7.44, 44.17], [-7.56, 4.19, 44.18], [-5.31, 5.15, 42.95], [-3.67, 7.83, 42.25], [-5.31, 5.15, 41.03], [-4.9, 8.5, 41.03], [-7.16, 4.77, 41.03], [-5.92, 6.87, 41.03], [-3.67, 7.83, 39.81], [-5.31, 5.15, 39.1], [-3.67, 7.83, 37.88], [-6.54, 5.82, 37.88], [-5.52, 7.45, 37.88], [-7.57, 4.19, 37.88], [-5.31, 5.15, 36.66], [-3.67, 7.83, 35.96], [-5.32, 5.15, 34.68], [-4.9, 8.5, 34.78], [-7.18, 4.75, 34.75], [-5.91, 6.88, 34.75], [-3.67, 7.84, 33.53], [-5.32, 5.14, 32.8], [-3.67, 7.81, 31.71], [-6.54, 5.81, 31.42], [-5.5, 7.5, 31.42], [-7.59, 4.15, 31.44], [-5.31, 5.1, 30.34]], "largest_force_eV_per_A": 0.075}, "notes_on_the_results": {"warnings": ["In r²SCAN's narrower gaps the two crystals' bands overlap, so charge that passes between them may make the offsets too small."]}, "run_times": ["structure search with the learned potential PET-MAD and D3 (272 atoms): 1,065 s on 16 vCPUs (AMD EPYC).", "r²SCAN+rVV10 potentials and edges of a bulk crystal in our DFT code, 2 runs (6 to 8 atoms): 4 to 5 s each on 16 vCPUs (AMD EPYC).", "HSE06 band edges of a bulk crystal in our DFT code, 2 runs (6 to 8 atoms): 5 to 9 s each on 16 vCPUs (AMD EPYC).", "r²SCAN+rVV10 relaxation of a slab in our DFT code, 3 runs (128 to 272 atoms): 84 to 1,224 s each on 16 vCPUs (AMD EPYC).", "r²SCAN+rVV10 single point of a slab in our DFT code, 3 runs (128 to 272 atoms): 57 to 281 s each on 16 vCPUs (AMD EPYC)."]}